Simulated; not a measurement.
{"material": "6H SiC(0001)A on F-43m BP(111)B", "family": "junctions of semiconductors and insulators", "design": {"substrate": "BP", "film": "SiC 6H", "fit": 1}, "method": "One abrupt interface between two stoichiometric slabs in vacuum, at 0 K, with the film strained to the substrate. Indices are on the axes of each space group's standard setting. Each crystal was relaxed beforehand in r²SCAN+rVV10 in VASP. The learned potential PET-MAD ranked its faces and endings, and with D3 chose the arrangement, and but for magnetic metals and some other magnets set the film's thinning and inner displacements and each slab's far face, which DFT holds as they are. r²SCAN+rVV10 in our DFT code (PAW, 480 eV, dipole correction) relaxed up to 6 Å on each side of the interface, and the same atoms of each slab alone, for up to three pairs of endings. The values are those of the pair with the highest work of separation less the cost of its two cuts, which is the potential's less what the bare slabs gain in DFT. Band edges are those of the unstrained bulk crystals in HSE06, plus any spin–orbit shift from r²SCAN in VASP, lined up by the atoms' potentials in each slab's middle, and followed to the interface along any field there.", "check_against_measurements": {"summary": "The valence offsets were compared with published measurements on 103 pairs, whatever face was measured, and the conduction offsets on 40, many of them derived from measured gaps. They were 0.91 and 0.93 eV off (root mean square). Half of the valence offsets were within 0.38 eV, but 19 missed by over 1 eV, and the worst by 3.9 eV. Sorted afterwards, those with a face that is said to be made neutral by a partly filled plane, or with a warning of a field, did no better than predicting no change, and those with a gap of over 6 eV were about 1.2 eV off. The work and the dipole are unchecked. About a fifth of the library was added after this comparison: most of its magnets, ordered alloys and semimetals, every crystal of over 24 atoms, and those with Pr, Nd or a noble gas.", "properties": {"valence offset": {"bar": "missed, with a mean error in a change of 0.92 eV, against a bar of 0.35 and 1.76 for predicting no change", "least_change_taken_as_resolved": "0.95 eV"}, "conduction offset": {"bar": "missed, with a mean error in a change of 0.70 eV, against a bar of 0.35 and 1.42 for predicting no change", "least_change_taken_as_resolved": "0.95 eV"}}}, "known_limit": "Our DFT code often warns that a k-mesh, which is shifted off Γ, lacks the crystal's symmetry. For 107 bulk crystals with that warning, the HSE06 gaps were within 0.1 eV of VASP's. Its effect on the slabs is untested.", "warnings": ["Nothing tests how far the two crystals would react in time, or whether this interface could be grown. Other faces, endings or oxygen contents can give very different values."], "caution": "Some of these results are doubtful; see the notes after them.", "substrate": {"formula": "BP", "space_group": "F-43m", "lattice_lengths_A": [4.527, 4.527, 4.527], "face": "(111)B", "cells_in_the_ending": 4, "outer_planes_before_relaxing": "B, P₄ at 2.0 Å, B₄ at 2.6 Å", "on_the_relaxed_bare_face": "each element's outermost atom lies at a depth of 0.0 Å for B and 0.6 Å for P", "hse06_gap_eV": 1.95, "r2scan_rvv10_gap_without_spin_orbit_coupling_eV": 1.38, "spin_orbit_coupling_included": false, "bare_ionisation_energy_eV": 5.72, "bare_electron_affinity_eV": 3.77}, "film": {"formula": "SiC", "space_group": "P6_3mc (6H)", "lattice_lengths_A": [3.074, 3.074, 15.086], "face": "(0001)A", "cells_in_the_ending": 4, "outer_planes_before_relaxing": "Si₃, C₄ at 0.6 Å, Si₄ at 2.5 Å", "on_the_relaxed_bare_face": "each element's outermost atom lies at a depth of 0.0 Å for Si and 0.2 Å for C", "note": "The lattice lengths are the unstrained crystal's, and the bare levels the strained film's.", "hse06_gap_eV": 2.91, "r2scan_rvv10_gap_without_spin_orbit_coupling_eV": 2.36, "spin_orbit_coupling_included": false, "bare_ionisation_energy_eV": 5.71, "bare_electron_affinity_eV": 2.79}, "fit": "4 cells of SiC(0001)A on 4 of BP(111)B, with [2-1-10] along [10-1], in 35.5 Å² and 144 atoms; the film is strained by +4.1% and +4.1% in the plane and −0.9% along its normal", "values": {"valence_offset_eV": -1.11, "conduction_offset_eV": -0.14, "work_of_separation_J_per_m2": 5.6, "shortest_distance_across_A": 1.83, "interface_dipole_eV": -1.12, "alignment": "between types I and II, as the two conduction edges are nearly level"}, "standard_errors": {"work_of_separation_J_per_m2": 0.05, "valence_offset_eV": 0.06, "conduction_offset_eV": 0.06, "interface_dipole_eV": 0.15}, "definitions": {"valence_offset_eV": "The film's valence edge less the substrate's.", "conduction_offset_eV": "The film's conduction edge less the substrate's.", "work_of_separation_J_per_m2": "The energy to part the interface into two relaxed slabs, with the film still strained.", "shortest_distance_across_A": "The shortest distance between an atom of the substrate and one of the film.", "interface_dipole_eV": "How far joining raises the film's levels against the substrate's, from where a common vacuum level puts them.", "standard_errors": "Rough allowances for tied endings, a field in a slab, charge in r²SCAN's bands or a semimetal's gap on the k-mesh. They aren't statistical, and leave out the method's own error."}, "search": ["the learned potential PET-MAD, with D3's dispersion, relaxed 96 placings of 6 pairs of endings, and has a work of separation of 5.64 J/m² for this one", "BP(111)B is made neutral by a partly filled outer plane, and ends, before relaxing and in 4 cells of its face, in B, P₄ at 2.0 Å, B₄ at 2.6 Å", "SiC(0001)A is made neutral by a partly filled outer plane, and ends, before relaxing and in 4 cells of its face, in Si₃, C₄ at 0.6 Å, Si₄ at 2.5 Å"], "other_endings": ["in the same DFT with SiC ending in another arrangement of the same planes, which ranks 0.05 J/m² behind: valence offset −1.22 eV, conduction offset −0.26 eV, dipole −0.82 eV and work of separation 5.49 J/m², with a bare ionisation energy of 6.13 eV for SiC and C–B nearest across (its joined cell's furthest atom, of B, moved 0.21 Å; less sure, for a field in a slab, states deep in a bare slab's gap and a rearranged bare slab)", "in the same DFT with SiC ending in another arrangement of the same planes, which ranks 0.27 J/m² behind: valence offset −1.03 eV, conduction offset −0.07 eV, dipole −1.09 eV and work of separation 5.59 J/m², with a bare ionisation energy of 5.67 eV for SiC and C–B nearest across (its joined cell's furthest atom, of B, moved 0.23 Å; less sure, for a field in a slab, next to no gap in the joined cell, states deep in a bare slab's gap and a rearranged bare slab)", "another pair of endings ties with the first, in this ranking or in the potential's alone, so its values could have come first"], "bonding": "shortest distance across 1.83 Å (C–B, the film's atom first); contacts within 1.17 times their covalent radii and 0.7 Å of both atoms' shortest: C–B 8.5 per nm² at 1.83 Å, Si–P 8.5 per nm² at 2.25 Å", "structure": {"cell_A": [[6.402, 0.0, 0.0], [-3.201, 5.544, 0.0], [0.0, 0.0, 60.48]], "symbols": "B B B P P P P B B B B P P P P B B B B P P P P B B B B P P P P B B B B P P P P B B B B P P P P B B B B P P P P B B B B P P P P B B B B P P P P B Si C C C C Si Si Si Si C C C C Si Si Si Si C C C C Si Si Si Si C C C C Si Si Si Si C C C C Si Si Si Si C C C C Si Si Si Si C C C C Si Si Si Si C C C C Si Si Si Si C C C C Si Si Si", "substrate_atoms": 72, "positions_from_the_learned_potential_A": [[-1.55, 2.75, 7.91], [0.0, 0.06, 7.91], [1.55, 2.75, 7.91], [1.67, 0.9, 8.09], [-0.0, 3.78, 8.09], [4.74, 0.89, 8.09], [3.2, 3.7, 8.14], [0.0, 3.71, 10.13], [1.61, 0.92, 10.13], [3.2, 3.7, 10.18], [4.8, 0.92, 10.13], [3.2, 1.84, 10.79], [1.6, 4.63, 10.79], [0.0, 1.85, 10.78], [-1.59, 4.62, 10.79], [1.6, 4.62, 12.75], [3.2, 1.85, 12.75], [-1.6, 4.62, 12.75], [0.0, 1.85, 12.75], [-1.6, 2.77, 13.4], [-0.0, 0.0, 13.4], [1.6, 2.77, 13.4], [3.2, 0.0, 13.4], [0.0, 0.0, 15.36], [4.8, 2.77, 15.36], [3.2, 0.0, 15.36], [1.6, 2.77, 15.36], [0.0, 3.7, 16.02], [1.6, 0.92, 16.02], [3.2, 3.7, 16.02], [4.8, 0.92, 16.02], [1.6, 0.92, 17.98], [-0.0, 3.7, 17.98], [4.8, 0.92, 17.98], [3.2, 3.7, 17.98], [1.6, 4.62, 18.63], [3.2, 1.85, 18.63], [-1.6, 4.62, 18.63], [0.0, 1.85, 18.63], [3.2, 1.85, 20.59], [1.6, 4.62, 20.59], [-0.0, 1.85, 20.59], [-1.6, 4.62, 20.59], [0.0, 0.0, 21.24], [4.8, 2.77, 21.24], [3.2, 0.0, 21.24], [1.6, 2.77, 21.24], [-1.6, 2.77, 23.2], [-0.0, 0.0, 23.2], [1.6, 2.77, 23.2], [3.2, 0.0, 23.2], [1.6, 0.92, 23.86], [-0.0, 3.7, 23.86], [4.8, 0.92, 23.86], [3.2, 3.7, 23.86], [-0.0, 3.69, 25.81], [1.6, 0.92, 25.81], [3.19, 3.69, 25.81], [4.8, 0.92, 25.83], [3.19, 1.85, 26.47], [1.6, 4.61, 26.47], [0.0, 1.85, 26.47], [-1.61, 4.62, 26.45], [1.59, 4.59, 28.44], [3.17, 1.86, 28.44], [-1.61, 4.62, 28.41], [0.02, 1.86, 28.44], [4.79, 2.77, 29.03], [3.19, 5.54, 29.03], [1.59, 2.77, 29.19], [-0.01, 5.54, 29.03], [1.59, 2.77, 31.26], [1.58, 2.8, 52.57], [3.07, 3.64, 51.7], [0.1, 3.63, 51.7], [4.78, 0.93, 51.58], [1.59, 1.06, 51.71], [3.28, 1.79, 51.05], [-0.12, 1.8, 51.03], [1.59, 4.75, 51.04], [-1.61, 4.63, 51.36], [3.18, 1.84, 49.15], [-0.02, 1.84, 49.15], [1.6, 4.63, 49.16], [-1.62, 4.6, 49.34], [3.17, 3.69, 48.65], [-0.01, 3.69, 48.64], [4.79, 0.92, 48.59], [1.58, 0.9, 48.63], [3.19, 3.69, 46.73], [-0.01, 3.69, 46.73], [4.79, 0.92, 46.73], [1.59, 0.92, 46.73], [1.59, 2.77, 46.13], [4.79, 2.77, 46.13], [-0.01, 5.54, 46.13], [3.19, 5.54, 46.13], [1.59, 2.76, 44.24], [4.79, 2.76, 44.24], [-0.01, 5.54, 44.24], [3.19, 5.54, 44.24], [3.19, 1.84, 43.63], [-0.01, 1.84, 43.63], [1.59, 4.61, 43.63], [-1.61, 4.61, 43.63], [3.19, 1.84, 41.74], [-0.01, 1.84, 41.74], [1.59, 4.61, 41.74], [-1.61, 4.61, 41.74], [1.59, 2.77, 41.14], [4.79, 2.77, 41.14], [-0.01, 5.54, 41.14], [3.19, 5.54, 41.14], [1.59, 2.77, 39.25], [4.79, 2.77, 39.25], [-0.01, 5.54, 39.25], [3.19, 5.54, 39.25], [3.19, 3.69, 38.65], [-0.01, 3.69, 38.65], [4.79, 0.92, 38.65], [1.59, 0.92, 38.65], [3.19, 3.69, 36.76], [-0.01, 3.69, 36.76], [4.79, 0.92, 36.76], [1.59, 0.92, 36.76], [3.19, 1.84, 36.16], [-0.01, 1.84, 36.16], [1.59, 4.61, 36.16], [-1.61, 4.61, 36.14], [3.19, 1.84, 34.27], [-0.01, 1.84, 34.27], [1.59, 4.61, 34.27], [-1.61, 4.62, 34.24], [3.18, 3.68, 33.66], [0.0, 3.68, 33.66], [4.79, 0.92, 33.7], [1.59, 0.94, 33.66], [3.12, 3.65, 31.77], [0.06, 3.65, 31.77], [4.79, 0.92, 31.8], [1.59, 1.01, 31.77], [4.79, 2.78, 31.27], [-0.02, 5.54, 31.27], [3.2, 5.54, 31.27]], "relaxed_positions_A": [[-1.55, 2.75, 7.91], [0.0, 0.06, 7.91], [1.55, 2.75, 7.91], [1.67, 0.9, 8.09], [-0.0, 3.78, 8.09], [4.74, 0.89, 8.09], [3.2, 3.7, 8.14], [0.0, 3.71, 10.13], [1.61, 0.92, 10.13], [3.2, 3.7, 10.18], [4.8, 0.92, 10.13], [3.2, 1.84, 10.79], [1.6, 4.63, 10.79], [0.0, 1.85, 10.78], [-1.59, 4.62, 10.79], [1.6, 4.62, 12.75], [3.2, 1.85, 12.75], [-1.6, 4.62, 12.75], [0.0, 1.85, 12.75], [-1.6, 2.77, 13.4], [0.0, 0.0, 13.4], [1.6, 2.77, 13.4], [3.2, 0.0, 13.4], [0.0, 0.0, 15.36], [4.8, 2.77, 15.36], [3.2, 0.0, 15.36], [1.6, 2.77, 15.36], [0.0, 3.7, 16.02], [1.6, 0.92, 16.02], [3.2, 3.7, 16.02], [4.8, 0.92, 16.02], [1.6, 0.92, 17.98], [0.0, 3.7, 17.98], [4.8, 0.92, 17.98], [3.2, 3.7, 17.98], [1.6, 4.62, 18.63], [3.2, 1.85, 18.63], [-1.6, 4.62, 18.63], [0.0, 1.85, 18.63], [3.2, 1.85, 20.59], [1.6, 4.62, 20.59], [0.0, 1.85, 20.59], [-1.6, 4.62, 20.59], [0.0, 0.0, 21.24], [4.8, 2.77, 21.24], [3.2, 0.0, 21.24], [1.6, 2.77, 21.24], [-1.6, 2.77, 23.2], [0.0, 0.0, 23.2], [1.6, 2.77, 23.2], [3.2, 0.0, 23.2], [1.6, 0.92, 23.86], [0.0, 3.7, 23.86], [4.8, 0.92, 23.86], [3.2, 3.7, 23.86], [0.0, 3.69, 25.81], [1.6, 0.93, 25.81], [3.2, 3.7, 25.81], [4.8, 0.92, 25.83], [3.19, 1.85, 26.47], [1.6, 4.61, 26.47], [0.01, 1.85, 26.47], [-1.6, 4.62, 26.45], [1.6, 4.59, 28.44], [3.17, 1.86, 28.44], [-1.6, 4.62, 28.41], [0.02, 1.86, 28.44], [4.8, 2.77, 29.04], [3.19, 5.55, 29.04], [1.6, 2.77, 29.2], [0.0, 5.55, 29.04], [1.6, 2.77, 31.27], [1.58, 2.8, 52.6], [3.07, 3.64, 51.74], [0.1, 3.63, 51.74], [4.78, 0.93, 51.61], [1.59, 1.06, 51.74], [3.29, 1.79, 51.09], [-0.12, 1.8, 51.06], [1.59, 4.75, 51.08], [-1.61, 4.63, 51.4], [3.19, 1.84, 49.19], [-0.01, 1.85, 49.19], [1.6, 4.63, 49.2], [-1.62, 4.6, 49.37], [3.18, 3.69, 48.68], [-0.01, 3.7, 48.68], [4.79, 0.93, 48.63], [1.58, 0.9, 48.67], [3.19, 3.69, 46.77], [-0.01, 3.69, 46.77], [4.79, 0.92, 46.77], [1.59, 0.92, 46.77], [1.59, 2.77, 46.16], [4.79, 2.77, 46.16], [-0.01, 5.54, 46.16], [3.19, 5.54, 46.16], [1.59, 2.77, 44.28], [4.79, 2.77, 44.28], [-0.01, 5.54, 44.28], [3.19, 5.54, 44.28], [3.19, 1.84, 43.67], [-0.01, 1.84, 43.67], [1.59, 4.62, 43.67], [-1.61, 4.62, 43.67], [3.2, 1.84, 41.77], [-0.01, 1.84, 41.77], [1.59, 4.62, 41.77], [-1.61, 4.62, 41.77], [1.59, 2.77, 41.18], [4.79, 2.77, 41.18], [-0.01, 5.54, 41.18], [3.19, 5.54, 41.18], [1.59, 2.77, 39.29], [4.79, 2.77, 39.29], [-0.01, 5.54, 39.29], [3.19, 5.54, 39.29], [3.19, 3.69, 38.69], [-0.01, 3.69, 38.69], [4.79, 0.92, 38.69], [1.59, 0.92, 38.69], [3.19, 3.69, 36.8], [-0.01, 3.69, 36.8], [4.79, 0.92, 36.8], [1.59, 0.92, 36.8], [3.19, 1.85, 36.19], [-0.01, 1.85, 36.19], [1.59, 4.61, 36.19], [-1.61, 4.62, 36.17], [3.19, 1.84, 34.3], [-0.01, 1.84, 34.3], [1.59, 4.62, 34.3], [-1.61, 4.62, 34.26], [3.18, 3.68, 33.68], [0.01, 3.68, 33.68], [4.79, 0.92, 33.72], [1.59, 0.94, 33.68], [3.12, 3.65, 31.78], [0.07, 3.65, 31.78], [4.8, 0.92, 31.82], [1.59, 1.01, 31.78], [4.8, 2.78, 31.29], [-0.01, 5.54, 31.29], [3.2, 5.54, 31.29]], "largest_force_eV_per_A": 0.019}, "notes_on_the_results": {"warnings": ["The slab of BP carries a field, by which its levels are put 0.20 eV higher at the interface than in its middle. The values are less sure for that.", "Alone, the slab of BP has states deep in its gap, as a face that isn't fully reconstructed does. Its bare levels, the dipole and the work may therefore be far from a real surface's, and so may the line-up where the crystals hardly bond.", "Alone, the slab of SiC has states deep in its gap, as a face that isn't fully reconstructed does. Its bare levels, the dipole and the work may therefore be far from a real surface's, and so may the line-up where the crystals hardly bond.", "Alone, the slab of BP has rearranged, moving an atom of B by 2.2 Å. Its bare levels are that slab's, and the work is measured against it."]}, "run_times": ["structure search with the learned potential PET-MAD and D3 (144 atoms): 791 s on 16 vCPUs (AMD EPYC).", "r²SCAN+rVV10 potentials and edges of a bulk crystal in our DFT code, 2 runs (2 to 12 atoms): 6 to 10 s each on 16 vCPUs (AMD EPYC, Intel Xeon).", "HSE06 band edges of a bulk crystal in our DFT code, 2 runs (2 to 12 atoms): 7 to 13 s each on 16 vCPUs (Intel Xeon).", "r²SCAN+rVV10 relaxation of a slab in our DFT code, 7 runs (72 to 144 atoms): 66 to 274 s each on 16 vCPUs (AMD EPYC, Intel Xeon).", "r²SCAN+rVV10 single point of a slab in our DFT code, 7 runs (72 to 144 atoms): 21 to 132 s each on 16 vCPUs (AMD EPYC, Intel Xeon)."]}